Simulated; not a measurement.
{"title": "Ordered monolayers of R–SiMe₂(NMe₂) (R = phenyl) on α-quartz SiO₂(0001) with 9.7 geminal silanols per nm²", "method": "Plane-wave PAW DFT in VASP 6.6.1, at 0 K with no vibrations. rev-vdW-DF2 relaxed the structures, and r²SCAN+rVV10, optB88-vdW and BEEF-vdW are single points on those. The three vdW-DFs use VASP's recommended PAW datasets at 500 eV, and r²SCAN+rVV10 harder ones at 600 eV. The single points have real-space projectors, a dipole correction and on a metal a finer mesh of k-points than the relaxations. Smearing is Gaussian, of 0.15 eV on a metal and otherwise 0.03, and energies are extrapolated to none. At each density, rigid molecules with extended chains were packed from random starts, the learned potential PET-MAD-S with D3 relaxed and varied the best of those, and DFT relaxed the lowest few. The free molecule is the lowest of up to four conformers, with its chain extended.", "known_errors": "This kind of calculation missed our marks against measured monolayers, each of which was compared at its measured density, or else at the one with the lowest energy per molecule. For 33 layers the change of work function was off by 0.5 to 0.6 eV (69 to 87%, by the functional), mostly too negative, which is about as poor as guessing one value. Only 8 of those were measured from a clean face, and there rev-vdW-DF2 was off by 0.4 eV (56%). The tilts of 22 were off by 23° (109%), mostly too large. The thicknesses of 13 were off by 18%, and the densities of 18 by 19%, both mostly too small. The energies are unchecked. A second, harder search of 55 random layers found a packing over 0.1 eV lower for 3 of them, by up to 0.3 eV (16%). It moved their changes of work function, which depend strongly on the packing, by about 0.14 eV (12%) on average, and by up to 1.6 eV. Finer k-points moved 16 layers' energies by at most 0.02 eV (0.3% on average). The layer is a perfect crystal with at most three molecules in its cell, on a flat face. So small a cell can space the heads unevenly, which overstates a layer's crowding. A real layer has disordered chains, domains and pinholes, and may rebuild the face, as thiolates do on Cu, Ag and Au by binding adatoms. The search started from the stated form of the head, with acidic protons free to move, so another form may be lower. No barrier to forming the layer, or to its falling apart, was calculated. The energies leave out the entropy that a gas loses on binding, and any solvent, so they don't by themselves say which density forms. ", "face": {"name": "α-quartz SiO₂(0001) with 9.7 geminal silanols per nm²", "made": "The slab was cut from the bulk crystal, with five planes of Si. Its lowest layers are held at the bulk's places, and their cut bonds are capped with OH. Its top was annealed with the learned potential PET-MAD-S 1.6, and r²SCAN+rVV10 then chose among several forms. It keeps the lattice constants of r²SCAN+rVV10, and was relaxed again in each layer's own cell."}, "molecule": {"formula": "C₁₀H₁₇NSi", "smiles": "CN(C)[Si](C)(C)c1ccccc1", "R": "phenyl"}, "equation": "O–H* + R–SiMe₂(NMe₂) → O–SiMe₂R* + HNMe₂", "notation": "* marks what is on the face, and a negative energy is downhill from the clean face and the gas. A tilt is from the face's normal, and the thickness runs from the clean face's highest atom to each molecule's highest, both other than H, and is averaged over the cell's molecules. The change of work function is that of the vacuum level over the face, against that under the slab. It leaves out band bending.", "layers": [{"molecules_per_nm²": 3.25, "area_per_molecule_Å²": 30.8, "molecules_in_the_cell": 2, "k_points": "2×2", "energy_of_the_equation_per_molecule_eV": {"rev-vdW-DF2": -0.18, "r²SCAN+rVV10": -0.32, "optB88-vdW": -0.45, "BEEF-vdW": 0.11}, "energy_per_area_in_rev-vdW-DF2_eV_per_nm²": -0.6, "change_of_work_function_eV": {"rev-vdW-DF2": -1.47, "r²SCAN+rVV10": -1.48, "optB88-vdW": -1.48, "BEEF-vdW": -1.45}, "tilt_of_each_tail_degrees": [43, 14], "thickness_Å": 5.9, "each_molecule's_bonds_to_the_face_Å": ["Si–O 1.69", "Si–O 1.69"], "packings_relaxed_with_the_potential": 80, "DFT's_other_packings_above_it_eV_per_molecule": [0.05, 0.06], "notes_on_the_results": {"doubts": ["One of the face's O has moved by 0.9 Å under the layer, and the values include that change of the face."]}}, {"molecules_per_nm²": 2.44, "area_per_molecule_Å²": 41.0, "molecules_in_the_cell": 2, "k_points": "2×2", "energy_of_the_equation_per_molecule_eV": {"rev-vdW-DF2": -0.74, "r²SCAN+rVV10": -0.85, "optB88-vdW": -1.02, "BEEF-vdW": -0.67}, "energy_per_area_in_rev-vdW-DF2_eV_per_nm²": -1.8, "change_of_work_function_eV": {"rev-vdW-DF2": -1.0, "r²SCAN+rVV10": -1.01, "optB88-vdW": -1.01, "BEEF-vdW": -0.99}, "tilt_of_each_tail_degrees": [52, 51], "thickness_Å": 5.2, "each_molecule's_bonds_to_the_face_Å": ["Si–O 1.70", "Si–O 1.69"], "packings_relaxed_with_the_potential": 80, "DFT's_other_packings_above_it_eV_per_molecule": [0.14, 0.19]}, {"molecules_per_nm²": 1.95, "area_per_molecule_Å²": 51.3, "molecules_in_the_cell": 2, "k_points": "2×2", "energy_of_the_equation_per_molecule_eV": {"rev-vdW-DF2": -0.83, "r²SCAN+rVV10": -0.94, "optB88-vdW": -1.1, "BEEF-vdW": -0.81}, "energy_per_area_in_rev-vdW-DF2_eV_per_nm²": -1.6, "change_of_work_function_eV": {"rev-vdW-DF2": -0.92, "r²SCAN+rVV10": -0.92, "optB88-vdW": -0.92, "BEEF-vdW": -0.91}, "tilt_of_each_tail_degrees": [59, 60], "thickness_Å": 4.8, "each_molecule's_bonds_to_the_face_Å": ["Si–O 1.70", "Si–O 1.69"], "packings_relaxed_with_the_potential": 80, "DFT's_other_packings_above_it_eV_per_molecule": [0.02, 0.03]}], "between_the_densities": {"molecules_per_nm²_with_the_lowest_energy_per_molecule": {"rev-vdW-DF2": 1.95, "r²SCAN+rVV10": 1.95, "optB88-vdW": 1.95, "BEEF-vdW": 1.95}, "one_density_is_within_0.05_eV_of_the_lowest_in_every_method": true, "energy_of_each_added_molecule_eV": {"from 1.95 to 2.44 per nm²": {"rev-vdW-DF2": -0.4, "r²SCAN+rVV10": -0.5, "optB88-vdW": -0.7, "BEEF-vdW": -0.1}, "from 2.44 to 3.25 per nm²": {"rev-vdW-DF2": 1.5, "r²SCAN+rVV10": 1.3, "optB88-vdW": 1.2, "BEEF-vdW": 2.4}}, "note": "An added molecule's energy is a small difference between two layers, which magnifies their errors several times."}, "structure_of_one_layer": {"molecules_per_nm²": 2.44, "cell_Å": [[1.84, -9.56, 0.0], [8.279, 1.593, 0.0], [0.0, 0.0, 36.0]], "atoms_Å": ["Si 5.03 -3.81 2.10 held", "O 6.00 -2.67 2.70 held", "O 4.65 -4.84 3.29 held", "Si 3.38 -5.63 3.89 held", "O 7.54 -3.88 4.49", "O 2.67 -4.80 5.10", "Si 7.20 -4.92 5.70", "O 5.71 -4.74 6.30", "O 8.29 -4.72 6.89", "Si 5.07 -3.86 7.51", "O 6.20 -2.81 8.01", "O 9.28 -6.30 8.81", "Si 3.35 -5.64 9.24", "O 5.82 -4.74 1.00 held", "H 5.52 -5.67 1.01 held", "O 3.86 -2.91 1.44 held", "H 2.95 -3.18 1.19 held", "O 7.40 -6.12 10.63", "O 7.96 -3.59 10.00", "H 7.61 -4.49 10.22", "Si 5.95 -8.59 2.10 held", "O 6.92 -7.45 2.70 held", "O 3.73 -0.06 3.29 held", "Si 2.46 -0.85 3.89 held", "O 6.64 0.90 4.48", "O 1.79 -0.04 5.12", "Si 6.36 -0.09 5.74", "O 4.92 0.21 6.45", "O 7.49 0.19 6.87", "Si 5.99 -8.48 7.60", "O 6.92 -7.29 8.22", "O 8.31 -1.40 8.83", "Si 2.62 -0.88 9.41", "O 4.90 0.03 1.00 held", "H 4.60 -0.89 1.01 held", "O 4.78 -7.69 1.44 held", "H 3.87 -7.96 1.19 held", "O 6.09 -1.58 10.33", "H 5.13 -1.82 10.19", "O 6.74 1.09 10.07", "H 6.29 0.21 10.15", "Si 0.43 -2.22 2.10 held", "O 1.40 -1.08 2.70 held", "O 8.33 -1.65 3.29 held", "Si 7.06 -2.45 3.89 held", "O 2.96 -2.28 4.50", "O 6.39 -1.60 5.13", "Si 2.66 -3.30 5.73", "O 1.21 -3.02 6.42", "O 3.78 -3.10 6.89", "Si 0.50 -2.10 7.57", "O 1.54 -1.01 8.19", "O 4.66 -4.80 8.79", "Si 7.10 -2.39 9.30", "O 1.22 -3.15 1.00 held", "H 0.92 -4.08 1.01 held", "O 7.54 0.27 1.44 held", "H 6.63 0.01 1.19 held", "O 2.47 -4.69 10.28", "H 1.49 -4.80 10.21", "O 3.44 -2.25 9.78", "H 2.98 -3.11 10.03", "Si 1.35 -7.00 2.10 held", "O 2.32 -5.86 2.70 held", "O 9.25 -6.43 3.29 held", "Si 7.98 -7.23 3.89 held", "O 3.87 -7.05 4.51", "O 7.27 -6.43 5.11", "Si 3.56 -8.09 5.73", "O 2.06 -7.91 6.32", "O 4.65 -7.86 6.92", "Si 1.35 -7.01 7.48", "O 2.39 -5.85 7.93", "O 3.79 0.12 8.87", "Si 8.00 -7.10 9.44", "O 2.14 -7.93 1.00 held", "H 1.84 -8.86 1.01 held", "O 8.46 -4.51 1.44 held", "H 7.55 -4.77 1.19 held", "O 1.94 -0.28 10.76", "O 3.91 -7.01 9.90", "H 3.36 -7.78 10.16", "Si 6.86 -6.19 12.24", "C 6.87 -7.96 12.79", "C 5.16 -5.43 12.36", "C 7.97 -5.10 13.32", "C 7.58 -4.90 14.66", "C 8.33 -4.09 15.52", "C 9.47 -3.44 15.05", "C 9.87 -3.63 13.72", "C 9.13 -4.45 12.88", "H 7.88 -8.41 12.76", "H 6.21 -8.56 12.15", "H 6.49 -8.05 13.82", "H 5.09 -4.51 11.76", "H 4.38 -6.12 12.01", "H 4.95 -5.16 13.40", "H 6.68 -5.38 15.05", "H 8.01 -3.96 16.55", "H 10.05 -2.79 15.71", "H 10.76 -3.12 13.34", "H 9.47 -4.59 11.85", "Si 1.48 -0.75 12.32", "C 0.44 -2.29 12.27", "C 0.53 0.72 12.95", "C 2.96 -1.08 13.44", "C 2.95 -0.57 14.76", "C 4.00 -0.82 15.64", "C 5.11 -1.57 15.22", "C 5.14 -2.09 13.93", "C 4.07 -1.85 13.06", "H 0.19 -2.59 13.30", "H -0.50 -2.12 11.72", "H 0.97 -3.14 11.81", "H 1.17 1.60 13.08", "H -0.25 0.96 12.21", "H 0.02 0.53 13.91", "H 2.11 0.04 15.10", "H 3.97 -0.42 16.66", "H 5.94 -1.75 15.90", "H 6.00 -2.67 13.59", "H 4.10 -2.28 12.06"]}, "run_times": ["rev-vdW-DF2 relaxation of a molecule in VASP, with the learned potential PET-MAD-S choosing the steps, 2 runs (29 atoms): 365 to 416 s each on 32 vCPUs (AMD EPYC).", "single points of a molecule in VASP, in rev-vdW-DF2, optB88-vdW, BEEF-vdW (29 atoms): 282 s on 32 vCPUs (AMD EPYC).", "single points of a molecule in VASP, in r²SCAN+rVV10 (29 atoms): 489 s on 32 vCPUs (AMD EPYC).", "rev-vdW-DF2 relaxation of a molecule in VASP, with the learned potential PET-MAD-S choosing the steps (10 atoms): 458 s on 8 vCPUs (AMD EPYC).", "single points of a molecule in VASP, in rev-vdW-DF2, optB88-vdW, BEEF-vdW (10 atoms): 708 s on 8 vCPUs (AMD EPYC).", "single points of a molecule in VASP, in r²SCAN+rVV10 (10 atoms): 599 s on 8 vCPUs (AMD EPYC).", "search over packings with the learned potential PET-MAD-S and D3, 3 runs (101 to 143 atoms): 824 to 1,111 s each on 32 vCPUs (AMD EPYC).", "rev-vdW-DF2 relaxation in VASP, with the learned potential PET-MAD-S choosing the steps, 16 runs (63 to 143 atoms): 406 to 1,277 s each on 32 vCPUs (AMD EPYC, Intel Xeon).", "single points in VASP, in rev-vdW-DF2, optB88-vdW, BEEF-vdW, 6 runs (63 to 143 atoms): 310 to 752 s each on 32 vCPUs (AMD EPYC).", "single points in VASP, in r²SCAN+rVV10, 6 runs (63 to 143 atoms): 414 to 1,515 s each on 32 vCPUs (AMD EPYC, Intel Xeon).", "single points in VASP, in rev-vdW-DF2, with spin, 3 runs (101 to 143 atoms): 424 to 717 s each on 32 vCPUs (AMD EPYC, Intel Xeon)."]}